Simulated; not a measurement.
{"material": "F-43m InAs(110) on F-43m YNiSb(110)", "family": "junctions of semiconductors and insulators", "design": {"substrate": "YNiSb", "film": "InAs", "fit": 1}, "method": "One abrupt interface between two stoichiometric slabs in vacuum, at 0 K, with the film strained to the substrate. Indices are on the axes of each space group's standard setting. Each crystal was relaxed beforehand in r²SCAN+rVV10 in VASP. The learned potential PET-MAD ranked its faces and endings, and with D3 chose the arrangement, and but for magnetic metals and some other magnets set the film's thinning and inner displacements and each slab's far face, which DFT holds as they are. r²SCAN+rVV10 in our DFT code (PAW, 480 eV, dipole correction) relaxed up to 6 Å on each side of the interface, and the same atoms of each slab alone, for up to three pairs of endings. The values are those of the pair with the highest work of separation less the cost of its two cuts, which is the potential's less what the bare slabs gain in DFT. Band edges are those of the unstrained bulk crystals in HSE06, plus any spin–orbit shift from r²SCAN in VASP, lined up by the atoms' potentials in each slab's middle, and followed to the interface along any field there.", "check_against_measurements": {"summary": "The valence offsets were compared with published measurements on 103 pairs, whatever face was measured, and the conduction offsets on 40, many of them derived from measured gaps. They were 0.91 and 0.93 eV off (root mean square). Half of the valence offsets were within 0.38 eV, but 19 missed by over 1 eV, and the worst by 3.9 eV. Sorted afterwards, those with a face that is said to be made neutral by a partly filled plane, or with a warning of a field, did no better than predicting no change, and those with a gap of over 6 eV were about 1.2 eV off. The work and the dipole are unchecked. About a fifth of the library was added after this comparison: most of its magnets, ordered alloys and semimetals, every crystal of over 24 atoms, and those with Pr, Nd or a noble gas.", "properties": {"valence offset": {"bar": "missed, with a mean error in a change of 0.92 eV, against a bar of 0.35 and 1.76 for predicting no change", "least_change_taken_as_resolved": "0.95 eV"}, "conduction offset": {"bar": "missed, with a mean error in a change of 0.70 eV, against a bar of 0.35 and 1.42 for predicting no change", "least_change_taken_as_resolved": "0.95 eV"}}}, "known_limit": "Our DFT code often warns that a k-mesh, which is shifted off Γ, lacks the crystal's symmetry. For 107 bulk crystals with that warning, the HSE06 gaps were within 0.1 eV of VASP's. Its effect on the slabs is untested.", "warnings": ["Nothing tests how far the two crystals would react in time, or whether this interface could be grown. Other faces, endings or oxygen contents can give very different values."], "caution": "Some of these results are doubtful; see the notes after them.", "substrate": {"formula": "YNiSb", "space_group": "F-43m", "lattice_lengths_A": [6.312, 6.312, 6.312], "face": "(110)", "cells_in_the_ending": 1, "outer_planes_before_relaxing": "YNiSb, YNiSb at 2.2 Å", "on_the_relaxed_bare_face": "each element's outermost atom lies at a depth of 0.0 Å for Sb, 0.1 Å for Y and 0.3 Å for Ni", "hse06_gap_eV": 0.4, "r2scan_rvv10_gap_without_spin_orbit_coupling_eV": 0.4, "spin_orbit_coupling_included": true, "bare_ionisation_energy_eV": 3.8, "bare_electron_affinity_eV": 3.4}, "film": {"formula": "InAs", "space_group": "F-43m", "lattice_lengths_A": [6.088, 6.088, 6.088], "face": "(110)", "cells_in_the_ending": 1, "outer_planes_before_relaxing": "InAs, InAs at 2.2 Å", "on_the_relaxed_bare_face": "each element's outermost atom lies at a depth of 0.0 Å for As and 0.7 Å for In", "note": "The lattice lengths are the unstrained crystal's, and the bare levels the strained film's.", "hse06_gap_eV": 0.29, "r2scan_rvv10_gap_without_spin_orbit_coupling_eV": 0.12, "spin_orbit_coupling_included": true, "bare_ionisation_energy_eV": 5.24, "bare_electron_affinity_eV": 4.95}, "fit": "1 cell of InAs(110) on 1 of YNiSb(110), with [1-10] along [1-10], in 28.2 Å² and 52 atoms; the film is strained by +3.7% and +3.7% in the plane and −2.5% along its normal", "values": {"valence_offset_eV": -0.71, "conduction_offset_eV": -0.82, "work_of_separation_J_per_m2": 1.79, "shortest_distance_across_A": 2.47, "interface_dipole_eV": 0.73, "alignment": "a broken gap (type III), with the lower conduction edge in InAs and the higher valence edge in YNiSb"}, "standard_errors": {"valence_offset_eV": 0.2, "conduction_offset_eV": 0.2, "interface_dipole_eV": 0.2}, "definitions": {"valence_offset_eV": "The film's valence edge less the substrate's.", "conduction_offset_eV": "The film's conduction edge less the substrate's.", "work_of_separation_J_per_m2": "The energy to part the interface into two relaxed slabs, with the film still strained.", "shortest_distance_across_A": "The shortest distance between an atom of the substrate and one of the film.", "interface_dipole_eV": "How far joining raises the film's levels against the substrate's, from where a common vacuum level puts them.", "standard_errors": "Rough allowances for tied endings, a field in a slab, charge in r²SCAN's bands or a semimetal's gap on the k-mesh. They aren't statistical, and leave out the method's own error."}, "search": ["the learned potential PET-MAD, with D3's dispersion, relaxed 32 placings, and has a work of separation of 1.82 J/m² for this one", "YNiSb ends, before relaxing and in one cell of its face, in YNiSb, YNiSb at 2.2 Å", "InAs ends, before relaxing and in one cell of its face, in InAs, InAs at 2.2 Å"], "other_endings": [], "bonding": "shortest distance across 2.47 Å (As–Ni, the film's atom first); contacts within 1.17 times their covalent radii and 0.7 Å of both atoms' shortest: As–Ni 3.5 per nm² at 2.47 Å, In–Sb 3.5 per nm² at 2.90 Å, In–Y 3.5 per nm² at 3.00 Å, As–Y 7.1 per nm² at 3.02 Å", "structure": {"cell_A": [[4.463, 0.0, 0.0], [0.0, 6.312, 0.0], [0.0, 0.0, 57.6]], "symbols": "Y Ni Sb Y Ni Sb Y Ni Sb Y Ni Sb Y Ni Sb Y Ni Sb Y Ni Sb Y Ni Sb Y Ni Sb Y Ni Sb In As In As In As In As In As In As In As In As In As In As In As", "substrate_atoms": 30, "positions_from_the_learned_potential_A": [[2.23, 3.2, 7.08], [4.46, 1.51, 7.27], [2.23, 0.06, 7.02], [0.0, 6.31, 9.33], [2.23, 4.71, 9.32], [4.46, 3.17, 9.3], [2.23, 3.16, 11.55], [0.0, 1.58, 11.55], [2.23, 0.0, 11.55], [0.0, 0.0, 13.79], [2.23, 4.73, 13.79], [0.0, 3.16, 13.79], [2.23, 3.16, 16.02], [0.0, 1.58, 16.02], [2.23, 0.0, 16.02], [0.0, 0.0, 18.25], [2.23, 4.73, 18.25], [0.0, 3.16, 18.25], [2.23, 3.16, 20.48], [0.0, 1.58, 20.48], [2.23, 0.0, 20.48], [0.0, 0.0, 22.7], [2.23, 4.74, 22.7], [4.46, 3.16, 22.7], [2.23, 3.16, 24.93], [0.0, 1.59, 24.91], [2.23, 6.31, 24.92], [0.0, 0.03, 27.14], [2.23, 4.76, 27.17], [0.0, 3.26, 27.11], [4.46, 1.24, 49.87], [2.23, 6.29, 50.58], [2.24, 4.82, 48.36], [0.0, 3.32, 48.27], [0.0, 1.65, 46.16], [2.24, 0.11, 46.21], [2.23, 4.82, 44.09], [4.46, 3.29, 44.09], [0.0, 1.66, 41.99], [2.23, 0.14, 41.99], [2.23, 4.82, 39.89], [4.46, 3.29, 39.89], [0.0, 1.66, 37.79], [2.23, 0.14, 37.79], [2.23, 4.82, 35.69], [4.46, 3.29, 35.69], [0.01, 1.63, 33.66], [2.24, 0.13, 33.56], [2.24, 4.85, 31.44], [0.0, 3.35, 31.62], [0.01, 1.77, 29.61], [2.23, 6.24, 29.16]], "relaxed_positions_A": [[2.23, 3.2, 7.08], [4.46, 1.51, 7.27], [2.23, 0.06, 7.02], [0.0, 6.31, 9.33], [2.23, 4.71, 9.32], [4.46, 3.17, 9.3], [2.23, 3.16, 11.55], [0.0, 1.58, 11.55], [2.23, 0.0, 11.55], [0.0, 0.0, 13.79], [2.23, 4.73, 13.79], [0.0, 3.16, 13.79], [2.23, 3.16, 16.02], [0.0, 1.58, 16.02], [2.23, 0.0, 16.02], [0.0, 0.0, 18.25], [2.23, 4.73, 18.25], [0.0, 3.16, 18.25], [2.23, 3.16, 20.48], [0.0, 1.58, 20.48], [2.23, 0.0, 20.48], [0.0, 0.0, 22.71], [2.23, 4.74, 22.71], [4.46, 3.16, 22.71], [2.23, 3.16, 24.95], [0.0, 1.58, 24.94], [2.23, 6.32, 24.93], [0.0, 0.02, 27.15], [2.23, 4.78, 27.16], [0.0, 3.24, 27.15], [4.46, 1.23, 49.92], [2.23, 6.29, 50.63], [2.24, 4.82, 48.41], [0.0, 3.31, 48.32], [0.01, 1.65, 46.2], [2.24, 0.11, 46.26], [2.24, 4.81, 44.14], [4.47, 3.29, 44.14], [0.0, 1.66, 42.04], [2.23, 0.13, 42.04], [2.24, 4.81, 39.94], [4.47, 3.29, 39.94], [0.0, 1.66, 37.84], [2.23, 0.13, 37.84], [2.24, 4.81, 35.74], [4.47, 3.29, 35.74], [0.0, 1.62, 33.68], [2.23, 0.1, 33.6], [2.23, 4.83, 31.43], [0.0, 3.32, 31.64], [0.0, 1.73, 29.62], [2.23, 6.22, 29.17]], "largest_force_eV_per_A": 0.015}, "notes_on_the_results": {"warnings": ["r²SCAN all but closes InAs's gap, so its edges are less sure.", "In r²SCAN's narrower gaps the two crystals' bands overlap, so charge that passes between them may make the offsets too small."]}, "run_times": ["structure search with the learned potential PET-MAD and D3 (52 atoms): 114 s on 16 vCPUs (AMD EPYC).", "r²SCAN+rVV10 potentials and edges of a bulk crystal in our DFT code, 2 runs (2 to 3 atoms): 4 to 7 s each on 16 vCPUs (AMD EPYC, Intel Xeon).", "HSE06 band edges of a bulk crystal in our DFT code, 2 runs (2 to 3 atoms): 6 to 7 s each on 16 vCPUs (AMD EPYC).", "r²SCAN+rVV10 relaxation of a slab in our DFT code, 3 runs (22 to 52 atoms): 38 to 249 s each on 16 vCPUs (AMD EPYC, Intel Xeon).", "r²SCAN+rVV10 single point of a slab in our DFT code, 3 runs (22 to 52 atoms): 18 to 138 s each on 16 vCPUs (AMD EPYC, Intel Xeon)."]}